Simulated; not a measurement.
{"series": "Tensile strength of grain boundaries in Ir (fcc): symmetric tilt about [1-10]", "what_changes": "the tilt angle, which is 0° on (001)", "about": "These values are gathered from the members' own records, and the series may have further members that aren't given here. A pair of members is compared in the methods that have both. The methods disagree on it if two put it in opposite orders, each by more than any stated margin, and it's otherwise too close to tell if one is within that margin. Signs are counted likewise. A percentage is null where the mean size is within the margin. Agreement between methods doesn't show that they're right.", "quantities": [{"quantity": "the ideal tensile strength, in GPa", "methods_and_checks": ["Plane-wave PAW DFT in VASP 6.6.1 (our patched build, which its runs name), at 0 K, without vibrations or spin–orbit coupling. A periodic bicrystal is stretched along its boundaries' normal, with its width held at the bulk's and no shear strain, and its atoms are relaxed at each step. The strength is the highest normal stress on that path. r²SCAN, PBEsol and RPBE each have a path of their own, on their own lattice and with their own random shaking. The cell is too small for a crack or a dislocation to start locally, so this is an ideal strength, far above a real one. In our tests, other shaking and a finer k-mesh changed 15 strengths of six boundaries by a median 2%, but one by over 10% (Cu with Bi), and moved Cu's stresses before the peak by up to 9% of its strength, and Al's by about 5%. Merely rerunning an Ir boundary that rearranges changed its strength by up to 12%. Doubling the cell's narrow side lowered the strength of Mo's Σ5 (310) by 11%, and made the Σ3 (111) of Mo and W give way sooner too, but didn't change that of NiAl's Σ5 (310). A second code, our DFT code, with the unstretched cell's height and shear relaxed, gave seven r²SCAN strengths from 5% lower to 0.5% higher. Ideal strengths of grain boundaries have no lab check, as real ones fail from flaws at far lower stresses."], "members": [{"member": "50°, Σ11 (113)[1-10] symmetric tilt boundary", "note": "In r²SCAN, the boundary has a step that didn't converge, so its highest stress is less sure. In r²SCAN, the boundary gave way in part before its highest stress, so that is a rearranged structure's, and may depend much on the steps and the shaking.", "r²SCAN": 39.1, "PBEsol": 40.0, "RPBE": 33.6}, {"member": "71°, Σ3 (112)[1-10] symmetric tilt boundary", "r²SCAN": 36.5, "PBEsol": 39.2, "RPBE": 32.4}, {"member": "109°, Σ3 (111)[1-10] symmetric tilt boundary", "r²SCAN": 47.9, "PBEsol": 50.3, "RPBE": 42.3}, {"member": "153°, Σ19 (331)[1-10] symmetric tilt boundary", "r²SCAN": 33.7, "PBEsol": 39.2, "RPBE": 30.3}], "agreement": {"margin": 2.5, "all methods": {"on_each_member's_sign": {"agree": 4, "disagree": 0}, "on_each_pair's_order": {"agree": 3, "disagree": 0, "too_close_to_tell": 3}}, "PBEsol against r²SCAN": {"on_each_member's_sign": {"agree": 4, "disagree": 0}, "on_each_pair's_order": {"agree": 3, "disagree": 0, "too_close_to_tell": 3}, "mean_difference": 2.88, "mean_absolute_difference_as_percent_of_the_mean_size": 7.3, "mean_absolute_difference_in_changes_between_members_as_percent_of_their_mean_size": 31.2}, "RPBE against r²SCAN": {"on_each_member's_sign": {"agree": 4, "disagree": 0}, "on_each_pair's_order": {"agree": 4, "disagree": 0, "too_close_to_tell": 2}, "mean_difference": -4.65, "mean_absolute_difference_as_percent_of_the_mean_size": 11.8, "mean_absolute_difference_in_changes_between_members_as_percent_of_their_mean_size": 17.7}}}, {"quantity": "its change from that of the perfect crystal, or of the weaker grain where they differ, in per cent", "methods_and_checks": ["Plane-wave PAW DFT in VASP 6.6.1 (our patched build, which its runs name), at 0 K, without vibrations or spin–orbit coupling. A periodic bicrystal is stretched along its boundaries' normal, with its width held at the bulk's and no shear strain, and its atoms are relaxed at each step. The strength is the highest normal stress on that path. r²SCAN, PBEsol and RPBE each have a path of their own, on their own lattice and with their own random shaking. The cell is too small for a crack or a dislocation to start locally, so this is an ideal strength, far above a real one. In our tests, other shaking and a finer k-mesh changed 15 strengths of six boundaries by a median 2%, but one by over 10% (Cu with Bi), and moved Cu's stresses before the peak by up to 9% of its strength, and Al's by about 5%. Merely rerunning an Ir boundary that rearranges changed its strength by up to 12%. Doubling the cell's narrow side lowered the strength of Mo's Σ5 (310) by 11%, and made the Σ3 (111) of Mo and W give way sooner too, but didn't change that of NiAl's Σ5 (310). A second code, our DFT code, with the unstretched cell's height and shear relaxed, gave seven r²SCAN strengths from 5% lower to 0.5% higher. Ideal strengths of grain boundaries have no lab check, as real ones fail from flaws at far lower stresses."], "members": [{"member": "50°, Σ11 (113)[1-10] symmetric tilt boundary", "note": "In r²SCAN, the boundary has a step that didn't converge, so its highest stress is less sure. In r²SCAN, the boundary gave way in part before its highest stress, so that is a rearranged structure's, and may depend much on the steps and the shaking.", "r²SCAN": -24.6, "PBEsol": -25.4, "RPBE": -25.8}, {"member": "71°, Σ3 (112)[1-10] symmetric tilt boundary", "r²SCAN": -28.0, "PBEsol": -25.9, "RPBE": -27.1}, {"member": "109°, Σ3 (111)[1-10] symmetric tilt boundary", "r²SCAN": -10.7, "PBEsol": -10.4, "RPBE": -10.1}, {"member": "153°, Σ19 (331)[1-10] symmetric tilt boundary", "r²SCAN": -28.9, "PBEsol": -21.8, "RPBE": -27.5}], "agreement": {"margin": 10.0, "all methods": {"on_each_member's_sign": {"agree": 4, "disagree": 0}, "on_each_pair's_order": {"agree": 3, "disagree": 0, "too_close_to_tell": 3}}, "PBEsol against r²SCAN": {"on_each_member's_sign": {"agree": 4, "disagree": 0}, "on_each_pair's_order": {"agree": 3, "disagree": 0, "too_close_to_tell": 3}, "mean_difference": 2.18, "mean_absolute_difference_as_percent_of_the_mean_size": 11.2, "mean_absolute_difference_in_changes_between_members_as_percent_of_their_mean_size": null}, "RPBE against r²SCAN": {"on_each_member's_sign": {"agree": 4, "disagree": 0}, "on_each_pair's_order": {"agree": 3, "disagree": 0, "too_close_to_tell": 3}, "mean_difference": 0.425, "mean_absolute_difference_as_percent_of_the_mean_size": 4.4, "mean_absolute_difference_in_changes_between_members_as_percent_of_their_mean_size": null}}}]}